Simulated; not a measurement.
{"formula": "FrICl2", "space_group": "R-3m", "property": "orbital make-up of the electronic states", "method": {"name": "r²SCAN+rVV10, with Löwdin's projections of the states", "program": "our DFT code", "known_error": "In our tests on 61 crystals, our DFT code and VASP agreed within 0.05 eV on a centre and 1 point on a share nine times in ten, but another choice of orbitals often changes a share by 10 to 60% of itself, and typically moves a centre by 0.1 eV, or by 0.3 for an early metal's d and 0.7 for a metal's p."}, "notes": ["Our DFT code projects the states on free atoms' orbitals, made orthogonal by Löwdin's method, and our own script averages over energy, so counts and shares are approximate.", "A shell's centre is the mean energy of the middle 80% of its filled states, over all its element's atoms, and its marks are the means around their 10% and 90% points. Its count includes its share of the bonds, so a formally empty shell has one too.", "Energies are from the valence-band top, and states are counted down to −17 eV. A shell may have gaps between its marks, so its centre is a mean and needn't be a level. Weight in a distant band can pull a mark far out, and the centre too.", "The shares of the highest filled and the lowest empty state are means over any states that are degenerate with them. Those within 0.3 eV can differ, since a flatter band nearby can outweigh that state.", "The rest of the states lies in shells that aren't named, such as most elements' outer s, or in no orbital, as between the atoms. Most metals' empty p shells aren't projected on, so their neighbours' counts and shares take in part of that weight.", "These states are calculated without spin–orbit coupling, which would split I 5p.", "The remaining notes are on the crystal's structure and ground state.", "Rough estimates, from structures that learned potentials relaxed, put some other structures of this formula higher, and DFT didn't calculate them.", "Nearly all the compounds of Fr from which the hull is built are copies of like elements' compounds, so a missing competing phase is likelier than usual.", "The gap of a halide in r²SCAN+rVV10 is typically 25 to 35% too narrow, by our tests."], "values": {"filled_shells": {"I 5p": {"electrons_per_atom": 4.8, "centre_eV": -1.76, "lower_mark_eV": -5.0, "upper_mark_eV": -0.2}, "Cl 3p": {"electrons_per_atom": 5.5, "centre_eV": -2.13, "lower_mark_eV": -4.4, "upper_mark_eV": -0.9}}, "shares_within_0.3_eV_of_the_valence_band_top_percent": {"I 5p": 62, "Cl 3p": 36, "the rest": 1}, "shares_within_0.3_eV_of_the_conduction_band_bottom_percent": {"I 5p": 53, "Cl 3p": 37, "the rest": 10}, "shares_of_the_highest_filled_state_percent": {"I 5p": 63, "Cl 3p": 37}, "shares_of_the_lowest_empty_state_percent": {"I 5p": 48, "Cl 3p": 32, "the rest": 19}}, "structure": {"cell": {"a": 6.312, "c": 12.338}, "sites": [["Fr", "3a", 0, 0, 0], ["I", "3b", 0, 0, 0.5], ["Cl", "6c", 0, 0, 0.2928]], "relaxed_in": "r²SCAN+rVV10", "starting_structure": "a guess, made by putting other elements into another crystal's structure, with its cell estimated from like compounds, by learned potentials and a fit to DFT's volumes"}, "ground_state": {"method": "r²SCAN+rVV10", "program": "our DFT code", "energy_above_hull_meV_per_atom": 0, "magnetic_order": "none"}, "run_times": {"this_property": ["Our DFT code, r²SCAN+rVV10 single point with density of states (4 atoms, 5×5×5 k-mesh, 11×11×11 k-mesh for the density of states): 35 s on 4 vCPUs (Intel Xeon)."]}}